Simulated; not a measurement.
{"series": "Defects on a site of As in zinc-blende GaAs, at the charge -1", "what_changes": "the guest", "about": "These values are gathered from the members' own records, and the series may have further members that aren't given here. A pair of members is compared in the methods that have both. The methods disagree on it if two put it in opposite orders, each by more than any stated margin, and it's otherwise too close to tell if one is within that margin. Signs are counted likewise. A percentage is null where the mean size is within the margin. Agreement between methods doesn't show that they're right.", "quantities": [{"quantity": "the relaxation volume with the Fermi level tied to the valence band's edge, in Å³", "methods_and_checks": ["Plane-wave PAW DFT, from supercells' stresses, with each method on its own lattice. Against measurements, and as a share of their mean size, HSE06 missed the volumes of 12 dopants in Si, Ge, GaAs and diamond by 20% on average, the pressure shifts of 16 levels in Si, Ge, GaAs and InP by 19%, and the traceless dipoles of 6 defects in Si and diamond by 26%, with every clear sign right. Most of those levels' shifts are largely the band's own. No other host was checked, and so no oxide or nitride."], "members": [{"member": "C on a site of As", "HSE06": -28.1, "DD-r²SCAN": -27.1, "r²SCAN": -27.5}, {"member": "Ga on a site of As", "HSE06": 5.6, "DD-r²SCAN": 4.7, "r²SCAN": 4.4}, {"member": "Ge on a site of As", "HSE06": 1.8, "DD-r²SCAN": 1.5, "r²SCAN": 1.2}, {"member": "Si on a site of As", "HSE06": -0.7, "DD-r²SCAN": -0.7, "r²SCAN": -1.1}, {"member": "Sn on a site of As", "HSE06": 12.9, "DD-r²SCAN": 12.7, "r²SCAN": 12.7}, {"member": "a vacancy of As", "HSE06": -25.7, "DD-r²SCAN": -25.0, "r²SCAN": -25.3}], "agreement": {"margin": 0.7, "all methods": {"on_each_member's_sign": {"agree": 5, "disagree": 0, "too_close_to_tell": 1}, "on_each_pair's_order": {"agree": 15, "disagree": 0}}, "DD-r²SCAN against HSE06": {"on_each_member's_sign": {"agree": 5, "disagree": 0, "too_close_to_tell": 1}, "on_each_pair's_order": {"agree": 15, "disagree": 0}, "mean_difference": 0.05, "mean_absolute_difference_as_percent_of_the_mean_size": 4.1, "mean_absolute_difference_in_changes_between_members_as_percent_of_their_mean_size": 4.2}, "r²SCAN against HSE06": {"on_each_member's_sign": {"agree": 5, "disagree": 0, "too_close_to_tell": 1}, "on_each_pair's_order": {"agree": 15, "disagree": 0}, "mean_difference": -0.233, "mean_absolute_difference_as_percent_of_the_mean_size": 4.5, "mean_absolute_difference_in_changes_between_members_as_percent_of_their_mean_size": 4.0}}}]}